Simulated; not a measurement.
{"formula": "Y2Ir3Si5", "space_group": "Ibam", "property": "orbital make-up of the electronic states", "method": {"name": "r²SCAN, with Löwdin's projections of the states", "program": "our DFT code", "known_error": "In our tests on 61 crystals, our DFT code and VASP agreed within 0.05 eV on a centre and 1 point on a share nine times in ten, but another choice of orbitals often changes a share by 10 to 60% of itself, and typically moves a centre by 0.1 eV, or by 0.3 for an early metal's d and 0.7 for a metal's p."}, "notes": ["Our DFT code projects the states on free atoms' orbitals, made orthogonal by Löwdin's method, and our own script averages over energy, so counts and shares are approximate.", "A shell's centre is the mean energy of the middle 80% of its filled states, over all its element's atoms, and its marks are the means around their 10% and 90% points. Its count includes its share of the bonds, so a formally empty shell has one too.", "Energies are from the Fermi level, and states are counted down to −12 eV, or −17 for Y 4d and Si 3p. A shell may have gaps between its marks, so its centre is a mean and needn't be a level. Weight in a distant band can pull a mark far out, and the centre too.", "Densities of states are of both spins, and are converged to about 5%, except beside narrow peaks and in dips. Those at the Fermi level are averaged over about 0.1 eV, so beside a steep edge they take in its tail.", "The rest of the states lies in shells that aren't named, such as most elements' outer s, or in no orbital, as between the atoms. Most metals' empty p shells aren't projected on, so their neighbours' counts and shares take in part of that weight.", "The d shell of Y is wide enough to take in part of the neighbours' states, so its weight in the filled states and at the Fermi level can be too high.", "These states are calculated without spin–orbit coupling, which would split Ir 5d."], "values": {"filled_shells": {"Y 4d": {"electrons_per_atom": 2.2, "centre_eV": -3.05, "lower_mark_eV": -8.4, "upper_mark_eV": -0.5}, "Ir 5d": {"electrons_per_atom": 8.1, "centre_eV": -3.73, "lower_mark_eV": -6.2, "upper_mark_eV": -1.6}, "Si 3p": {"electrons_per_atom": 2.8, "centre_eV": -4.33, "lower_mark_eV": -8.3, "upper_mark_eV": -1.0}}, "states_at_the_fermi_level_per_eV_per_atom": 0.33, "mean_states_per_eV_per_atom_in_ranges_from_the_fermi_level": {"−1.5 to 0 eV": 0.43, "−0.3 to 0 eV": 0.37, "0 to 0.3 eV": 0.32, "0 to 1.5 eV": 0.26}, "shares_at_the_fermi_level_percent": {"Si 3p": 34, "Ir 5d": 27, "Y 4d": 25, "the rest": 14}, "states_at_the_fermi_level_per_eV_per_atom_of_its_element": {"Y 4d": 0.4, "Ir 5d": 0.29, "Si 3p": 0.22}}, "structure": {"cell": {"a": 9.944, "b": 11.415, "c": 5.815}, "sites": [["Y", "8j", 0.2292, 0.3695, 0], ["Ir", "4a", 0, 0, 0.25], ["Ir", "8j", 0.1146, 0.6395, 0], ["Si", "4b", 0.5, 0, 0.25], ["Si", "8g", 0, 0.2268, 0.25], ["Si", "8j", 0.1548, 0.1061, 0]], "relaxed_in": "r²SCAN", "starting_structure": "a guess, made by putting other elements into another crystal's structure, and relaxing or resizing it with learned potentials"}, "ground_state": {"method": "r²SCAN", "program": "our DFT code", "energy_above_hull_meV_per_atom": 0, "magnetic_order": "none"}, "notes_on_the_results": {"notes": ["Within 1.5 eV of the Fermi level the density of states, per eV and atom and averaged over about 0.1 eV, is highest (0.51) at −1.25 eV. Within 1.5 eV of the Fermi level it is lowest (0.21) at +1.45 eV.", "The remaining notes are on the crystal's structure and ground state.", "The crystal's relaxation began in space group C2/c with 20 atoms in the primitive cell, and ended within 0.03 Å of the higher symmetry of space group Ibam."]}, "run_times": {"this_property": ["Our DFT code, r²SCAN single point with density of states (20 atoms, 175 k-points, 1,053-point k-mesh for the density of states): 62 s on 16 vCPUs (AMD EPYC)."]}}